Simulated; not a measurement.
{"material": "Cmcm ZrSi₂(021) on P6₃/mmc Mg₃BN₃(10-10)", "family": "metals on semiconductors and insulators", "design": {"substrate": "Mg3BN3", "film": "ZrSi2", "fit": 1}, "method": "One abrupt interface between two stoichiometric slabs in vacuum, at 0 K, with the film strained to the substrate. Indices are on the axes of each space group's standard setting. Each crystal was relaxed beforehand in r²SCAN+rVV10 in VASP. The learned potential PET-MAD ranked its faces and endings, and with D3 chose the arrangement, and but for magnetic metals and some other magnets set the film's thinning and inner displacements and each slab's far face, which DFT holds as they are. r²SCAN+rVV10 in our DFT code (PAW, 480 eV, dipole correction) relaxed up to 6 Å on each side of the interface, and the same atoms of each slab alone, for up to three pairs of endings. The values are those of the pair with the highest work of separation less the cost of its two cuts, which is the potential's less what the bare slabs gain in DFT. Band edges are those of the unstrained bulk crystals in HSE06, plus any spin–orbit shift from r²SCAN in VASP, lined up by the atoms' potentials in each slab's middle, and followed to the interface along any field there.", "check_against_measurements": {"summary": "The barriers were compared with published measurements on 249 pairs, whatever face was measured and with a pair's two barriers related by its measured gap, and were 0.45 eV off for electrons and 0.53 for holes (root mean square), with the largest misses on wide gaps. Their differences between two substrates under one metal beat predicting none, though for electrons only narrowly without the gaps of over 5 eV, but those between two metals on one substrate didn't: they were 0.44 eV off against 0.38, though 70% of those measured at 0.2 eV or more had the right sign. The works were compared with those of 62 pairs, mostly from liquid drops on ceramics or glass and then raised by 28% (the median by which the solid metals' calculated surface energies exceed their liquids' measured surface tensions), and were 0.76 J/m² too high on average, most of all on nitrides, SiC and diamond, and their differences were worse than predicting none (1.04 against 0.54 J/m²). The dipole is unchecked. Where two metals' barriers were calculated to differ by 0.65 eV or more, the measured difference was typically a third of that, so a ranking of metals is the calculation's, and may not hold in real contacts. The 25 electron barriers that were calculated at 0.6 eV or less, with 1.5 eV or more for holes, were 0.5 eV too low on average. About a fifth of the library was added after this comparison: most of its magnets, ordered alloys and semimetals, every crystal of over 24 atoms, and those with Pr, Nd or a noble gas. Eleven electron barriers with those metals, seven of them Cr's, were then 0.77 eV off, or 0.43 without Cr on BN, which was 2.2 eV too low. Three more were stopped unfinished.", "properties": {"electron barrier": {"bar": "missed, with an error in a change of substrate of 0.63 eV, against a bar of 0.40 and 1.31 for predicting no change", "least_change_taken_as_resolved": "0.65 eV"}, "hole barrier": {"bar": "missed, with an error in a change of substrate of 0.80 eV, against a bar of 0.40 and 1.71 for predicting no change", "least_change_taken_as_resolved": "0.8 eV"}}, "failed": {"a barrier's change between two metals on one substrate": "an error of 0.44 eV, against a bar of 0.40 and 0.38 for predicting no change", "work of separation": "an error in a change of 1.04 J/m², against a bar of 0.45 and 0.54 for predicting no change"}}, "known_limit": "Against measurements of liquid metals on crystals with a gap, this method's works of separation did worse than predicting no change. They are those of ideal, clean faces, and can be many times the measured ones, above all on diamond, SiC and nitrides.", "warnings": ["Nothing tests how far the two crystals would react in time, or whether this interface could be grown. Other faces, endings or oxygen contents can give very different values."], "substrate": {"formula": "Mg3BN3", "space_group": "P6_3/mmc", "lattice_lengths_A": [3.521, 3.521, 15.99], "face": "(10-10)", "cells_in_the_ending": 1, "outer_planes_before_relaxing": "Mg₂N, Mg₂B₂N₄ at 1.0 Å, Mg₂N at 2.0 Å", "on_the_relaxed_bare_face": "each element's outermost atom lies at a depth of 0.0 Å for Mg, 0.0 Å for N and 0.9 Å for B", "hse06_gap_eV": 2.58, "r2scan_rvv10_gap_without_spin_orbit_coupling_eV": 1.81, "spin_orbit_coupling_included": false, "bare_ionisation_energy_eV": 4.62, "bare_electron_affinity_eV": 2.04}, "film": {"formula": "ZrSi2", "space_group": "Cmcm", "lattice_lengths_A": [3.682, 14.811, 3.664], "face": "(021)", "cells_in_the_ending": 1, "outer_planes_before_relaxing": "Si, Si at 0.3 Å, Zr₂ at 1.2 Å, Si at 2.0 Å", "on_the_relaxed_bare_face": "each element's outermost atom lies at a depth of 0.0 Å for Si and 1.1 Å for Zr", "note": "The lattice lengths are the unstrained crystal's, and the bare levels the strained film's.", "bare_work_function_eV": 4.81}, "fit": "2 cells of ZrSi₂(021) on 1 of Mg₃BN₃(10-10), with [100] along [1-210], in 56.3 Å² and 132 atoms; the film is strained by −3.2% and −4.4% in the plane and +2.5% along its normal", "values": {"electron_barrier_eV": 1.62, "hole_barrier_eV": 0.96, "work_of_separation_J_per_m2": 1.44, "shortest_distance_across_A": 1.73, "interface_dipole_eV": 1.15}, "standard_errors": {}, "definitions": {"electron_barrier_eV": "The substrate's conduction edge less the Fermi level.", "hole_barrier_eV": "The Fermi level less the substrate's valence edge.", "work_of_separation_J_per_m2": "The energy to part the interface into two relaxed slabs, with the film still strained.", "shortest_distance_across_A": "The shortest distance between an atom of the substrate and one of the film.", "interface_dipole_eV": "How far joining raises the film's levels against the substrate's, from where a common vacuum level puts them."}, "search": ["the learned potential PET-MAD, with D3's dispersion, relaxed 32 placings, and has a work of separation of 1.50 J/m² for this one", "Mg₃BN₃ ends, before relaxing and in one cell of its face, in Mg₂N, Mg₂B₂N₄ at 1.0 Å, Mg₂N at 2.0 Å", "ZrSi₂ ends, before relaxing and in one cell of its face, in Si, Si at 0.3 Å, Zr₂ at 1.2 Å, Si at 2.0 Å"], "other_endings": [], "bonding": "shortest distance across 1.73 Å (Si–N, the film's atom first); contacts within 1.17 times their covalent radii and 0.7 Å of both atoms' shortest: Si–N 1.8 per nm² at 1.73 Å, Si–Mg 1.8 per nm² at 2.86 Å", "structure": {"cell_A": [[3.521, 0.0, 0.0], [0.0, 15.99, 0.0], [0.0, 0.0, 44.8]], "symbols": "Mg Mg N Mg Mg B B N N N N Mg Mg N Mg Mg N Mg Mg B B N N N N Mg Mg N Mg Mg N Mg Mg B B N N N N Mg Mg N Mg Mg N Mg Mg B B N N N N Mg Mg N Mg Mg N Mg Mg B B N N N N Mg Mg N Mg Mg N Mg Mg B B N N N N Mg Mg N Si Si Zr Zr Si Si Si Si Zr Zr Si Si Si Si Zr Zr Si Si Si Si Zr Zr Si Si Si Si Zr Zr Si Si Si Si Zr Zr Si Si Si Si Zr Zr Si Si Si Si Zr Zr Si Si", "substrate_atoms": 84, "positions_from_the_learned_potential_A": [[3.52, 2.03, 6.64], [3.52, 5.97, 6.64], [3.52, 4.0, 6.64], [1.76, 11.98, 7.71], [1.76, 3.99, 7.57], [1.76, 15.87, 7.5], [1.76, 8.13, 7.5], [1.76, 14.56, 7.65], [1.76, 1.24, 7.43], [1.76, 6.77, 7.43], [1.76, 9.44, 7.64], [0.0, 14.05, 8.57], [3.52, 9.93, 8.58], [3.52, 11.99, 8.56], [1.76, 1.94, 9.54], [1.76, 6.05, 9.54], [1.76, 4.0, 9.59], [0.0, 11.99, 10.61], [3.52, 4.0, 10.59], [3.52, 15.98, 10.6], [3.52, 8.0, 10.6], [0.0, 14.64, 10.63], [0.0, 1.33, 10.57], [0.0, 6.66, 10.57], [0.0, 9.34, 10.63], [1.76, 14.03, 11.61], [1.76, 9.96, 11.61], [1.76, 11.99, 11.61], [0.0, 1.96, 12.63], [0.0, 6.03, 12.63], [0.0, 4.0, 12.63], [1.76, 11.99, 13.64], [1.76, 4.0, 13.64], [1.76, 0.0, 13.64], [1.76, 8.0, 13.64], [1.76, 14.65, 13.64], [1.76, 1.34, 13.64], [1.76, 6.66, 13.64], [1.76, 9.33, 13.64], [3.52, 14.03, 14.66], [3.52, 9.96, 14.66], [3.52, 11.99, 14.66], [1.76, 1.96, 15.67], [1.76, 6.03, 15.67], [1.76, 4.0, 15.67], [3.52, 11.99, 16.69], [3.52, 4.0, 16.69], [3.52, 0.0, 16.69], [3.52, 8.0, 16.69], [3.52, 14.65, 16.69], [3.52, 1.34, 16.69], [3.52, 6.66, 16.69], [3.52, 9.33, 16.69], [1.76, 14.03, 17.71], [1.76, 9.96, 17.71], [1.76, 11.99, 17.71], [0.0, 1.96, 18.71], [0.0, 6.01, 18.72], [0.0, 3.99, 18.75], [1.76, 11.91, 19.74], [1.76, 3.83, 19.78], [1.76, 0.1, 19.75], [1.76, 8.07, 19.69], [1.76, 14.75, 19.72], [1.76, 1.43, 19.72], [1.76, 6.74, 19.63], [1.76, 9.41, 19.76], [0.0, 14.06, 20.68], [3.52, 9.96, 20.82], [3.52, 12.0, 20.75], [1.76, 1.95, 21.92], [1.76, 6.07, 21.6], [1.76, 4.01, 21.87], [3.52, 12.22, 22.74], [0.0, 4.37, 22.79], [3.52, 15.8, 22.71], [3.52, 7.83, 22.73], [0.0, 14.43, 22.83], [0.0, 1.1, 22.52], [0.0, 6.53, 22.54], [3.52, 9.19, 22.79], [1.76, 14.2, 23.97], [1.76, 9.8, 23.72], [1.75, 11.9, 23.76], [1.74, 7.13, 38.16], [1.75, 10.84, 37.72], [3.51, 5.4, 37.06], [3.51, 8.85, 36.91], [3.51, 11.5, 36.15], [1.74, 6.94, 35.8], [1.74, 9.09, 34.86], [3.51, 4.39, 34.45], [3.51, 7.01, 33.74], [3.51, 10.51, 33.47], [1.74, 5.15, 32.77], [1.75, 8.49, 32.44], [1.75, 10.62, 31.46], [3.51, 5.96, 31.13], [3.51, 8.6, 30.41], [1.75, 4.1, 30.12], [1.75, 6.74, 29.42], [1.75, 10.05, 29.07], [3.51, 4.19, 28.05], [3.51, 7.64, 27.71], [3.51, 10.32, 27.06], [1.75, 5.73, 26.81], [1.75, 8.34, 26.17], [1.75, 12.02, 25.49], [3.5, 15.13, 38.16], [3.51, 2.85, 37.72], [1.74, 13.4, 37.06], [1.75, 0.86, 36.91], [1.75, 3.51, 36.15], [3.51, 14.93, 35.8], [3.5, 1.1, 34.86], [1.75, 12.38, 34.45], [1.74, 15.01, 33.74], [1.75, 2.51, 33.47], [3.5, 13.15, 32.77], [3.51, 0.5, 32.44], [3.51, 2.63, 31.46], [1.75, 13.96, 31.13], [1.75, 0.61, 30.41], [3.51, 12.09, 30.18], [3.51, 14.72, 29.46], [3.51, 2.04, 29.03], [1.75, 12.18, 28.16], [1.75, 15.58, 27.76], [1.75, 2.21, 26.96], [3.51, 13.66, 26.91], [3.51, 0.2, 26.16], [3.51, 3.94, 25.7]], "relaxed_positions_A": [[3.52, 2.03, 6.64], [3.52, 5.97, 6.64], [3.52, 4.0, 6.64], [1.76, 11.98, 7.71], [1.76, 3.99, 7.57], [1.76, 15.87, 7.5], [1.76, 8.13, 7.5], [1.76, 14.56, 7.65], [1.76, 1.24, 7.43], [1.76, 6.77, 7.43], [1.76, 9.44, 7.64], [0.0, 14.05, 8.57], [3.52, 9.93, 8.58], [3.52, 11.99, 8.56], [1.76, 1.94, 9.54], [1.76, 6.05, 9.54], [1.76, 4.0, 9.59], [0.0, 11.99, 10.61], [3.52, 4.0, 10.59], [3.52, 15.98, 10.6], [3.52, 8.0, 10.6], [0.0, 14.64, 10.63], [0.0, 1.33, 10.57], [0.0, 6.66, 10.57], [0.0, 9.34, 10.63], [1.76, 14.03, 11.61], [1.76, 9.96, 11.61], [1.76, 11.99, 11.61], [0.0, 1.96, 12.63], [0.0, 6.03, 12.63], [0.0, 4.0, 12.63], [1.76, 11.99, 13.64], [1.76, 4.0, 13.64], [1.76, 0.0, 13.64], [1.76, 8.0, 13.64], [1.76, 14.65, 13.64], [1.76, 1.34, 13.64], [1.76, 6.66, 13.64], [1.76, 9.33, 13.64], [3.52, 14.03, 14.66], [3.52, 9.96, 14.66], [3.52, 11.99, 14.66], [1.76, 1.96, 15.67], [1.76, 6.03, 15.67], [1.76, 4.0, 15.67], [3.52, 11.99, 16.69], [3.52, 4.0, 16.69], [3.52, 0.0, 16.69], [3.52, 8.0, 16.69], [3.52, 14.65, 16.69], [3.52, 1.34, 16.69], [3.52, 6.66, 16.69], [3.52, 9.33, 16.69], [1.76, 14.03, 17.71], [1.76, 9.96, 17.71], [1.76, 11.99, 17.71], [-0.0, 1.95, 18.71], [-0.0, 6.02, 18.72], [-0.0, 3.99, 18.75], [1.76, 11.91, 19.74], [1.76, 3.83, 19.78], [1.76, 0.09, 19.75], [1.76, 8.07, 19.7], [1.76, 14.73, 19.74], [1.76, 1.43, 19.72], [1.76, 6.74, 19.64], [1.76, 9.41, 19.76], [-0.0, 14.06, 20.7], [3.52, 9.94, 20.82], [3.52, 11.99, 20.77], [1.76, 1.93, 21.91], [1.76, 6.08, 21.61], [1.76, 4.0, 21.86], [3.52, 12.2, 22.77], [-0.0, 4.35, 22.78], [3.52, 15.77, 22.73], [3.52, 7.84, 22.73], [-0.0, 14.41, 22.88], [-0.0, 1.08, 22.53], [-0.0, 6.53, 22.56], [3.52, 9.2, 22.8], [1.76, 14.17, 24.0], [1.76, 9.79, 23.72], [1.76, 11.88, 23.83], [1.75, 7.14, 38.18], [1.75, 10.84, 37.74], [3.51, 5.4, 37.08], [3.51, 8.85, 36.92], [3.51, 11.5, 36.16], [1.75, 6.94, 35.81], [1.75, 9.1, 34.88], [3.51, 4.39, 34.47], [3.51, 7.02, 33.75], [3.51, 10.51, 33.49], [1.75, 5.16, 32.78], [1.75, 8.5, 32.45], [1.75, 10.63, 31.48], [3.51, 5.96, 31.15], [3.51, 8.62, 30.44], [1.75, 4.09, 30.12], [1.75, 6.74, 29.44], [1.75, 10.06, 29.08], [3.51, 4.18, 28.05], [3.51, 7.65, 27.74], [3.51, 10.32, 27.08], [1.75, 5.74, 26.82], [1.75, 8.33, 26.17], [1.75, 11.99, 25.56], [3.51, 15.13, 38.18], [3.51, 2.85, 37.74], [1.75, 13.4, 37.08], [1.75, 0.86, 36.92], [1.75, 3.51, 36.16], [3.51, 14.94, 35.81], [3.51, 1.1, 34.88], [1.75, 12.38, 34.47], [1.75, 15.01, 33.75], [1.75, 2.52, 33.49], [3.51, 13.15, 32.78], [3.51, 0.5, 32.45], [3.51, 2.63, 31.48], [1.75, 13.96, 31.15], [1.75, 0.63, 30.45], [3.51, 12.08, 30.17], [3.51, 14.73, 29.49], [3.51, 2.05, 29.05], [1.75, 12.18, 28.13], [1.75, 15.6, 27.77], [1.75, 2.26, 27.01], [3.51, 13.68, 26.92], [3.51, 0.24, 26.17], [3.51, 3.93, 25.7]], "largest_force_eV_per_A": 0.018}, "run_times": ["structure search with the learned potential PET-MAD and D3 (132 atoms): 310 s on 16 vCPUs (AMD EPYC).", "r²SCAN+rVV10 potentials and edges of a bulk crystal in our DFT code (14 atoms): 5 s on 16 vCPUs (AMD EPYC).", "HSE06 band edges of a bulk crystal in our DFT code (14 atoms): 7 s on 16 vCPUs (AMD EPYC).", "r²SCAN+rVV10 relaxation of a slab in our DFT code, 3 runs (48 to 132 atoms): 60 to 276 s each on 16 vCPUs (AMD EPYC).", "r²SCAN+rVV10 single point of a slab in our DFT code, 3 runs (48 to 132 atoms): 39 to 251 s each on 16 vCPUs (Intel Xeon)."]}